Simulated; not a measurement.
{"property": "local vibrational modes of a defect", "host": "silicon", "formula": "Si", "defect": "B on a site of Si paired with an interstitial H", "symbol": "B_Si–H_i", "charge": "0", "space_group_of_the_host": "Fd-3m", "series": ["Local modes of an interstitial H paired with another defect, in silicon", "Local modes of B_Si–H_i in silicon, by charge", "Local modes of B_Si–H_i(0) across hosts"], "method": "Every value is calculated by DFT, and not measured, in the plane-wave PAW program VASP 6.6.1, and is in the meta-GGA r²SCAN unless it's under another method's name. The cell has 216 sites, on the lattice of r²SCAN in our DFT code, with one mean-value k-point, a cutoff of 500 eV and the PAW files B_GW, H_GW and Si. Each run began with a rough one in PBEsol. The form and spin that it starts from were the lowest at this charge in HSE06, in a search of many sites, shapes and spins in our DFT code, on an earlier build, in which this charge is stable for some Fermi levels. That leaves out states whose carrier spreads into the host's bands. Such a search misses a lower form in about 4% of cases. r²SCAN relaxed that start, and moved each light atom (H#1 and B#2) by ±0.02 Å along three axes. The other force constants began as the perfect supercell's in r²SCAN, with guessed springs for new bonds. Those that a local mode needs were then calculated, by further moves along it, until at least 95% of it lay along calculated moves. That analysis is by our own code. To compare methods, r²SCAN, the screened hybrid HSE06 and the GGAs PBEsol and RPBE were each set to relax the defect in a cell of 64 sites with one k-point, and to move it there along the highest of those modes, up to three (only the highest of a degenerate set), allowing for a small change in their shape. All keep that one lattice. Each method's own would change its values. A stretch's anharmonic levels solve Schrödinger's equation on r²SCAN's curve along that mode alone. That leaves out its coupling to bends, rotation and the neighbours' own motion, which matters most for H between two atoms or in a strong hydrogen bond. There is no dispersion term, spin–orbit coupling, temperature or zero-point expansion of the lattice.", "lab_check": "For modes of H, r²SCAN passed a check against 43 measured lines, mostly stretches, in Si, Ge, III–V and II–VI compounds and oxides. Taking the anharmonic fundamental where one is given, it was 3.3% off on average and 12% at worst, and its changes between defects in one host were 15% off, with the right sign in all 61 that were over 3%. Ten of those stretches have only a harmonic value, which was 5% too high on average. With the same anharmonic shifts, HSE06 was about 4% off (mostly too high), PBEsol 6% (mostly too low) and RPBE 3%. For modes of heavier atoms, r²SCAN passed a check against 45 measured lines in semiconductors, with none in an oxide. It found no mode for one. Its harmonic values of the rest were 2.0% off on average and 9% at worst, and its changes between defects in one host were 8% off, with the right sign in 269 of the 270 that were over 3%. HSE06 was about 2% off, and PBEsol and RPBE 3 to 4% too low. Over both H and heavier atoms, 45 isotope shifts were 4.6% off. Most of the measured lines were read in abstracts, reviews and tables, and no mode in a gap of the host's bands was among them.", "known_error": "In four defects in silicon, a 2×2×2 k-mesh changed the local modes in this cell by at most 1.3%. But it changed the two of H beside Pt by 6% and 25%, and H beside Ag didn't converge on it, so a defect with a deep level and a soft bond can be much further off. Harder PAW files at 950 eV changed 115 defects' modes by 0.5% on average and 7% at most. Moving every atom changed three defects' by at most 0.2%. A mode near a band's edge can count as local in one cell and not in another, and one can be missed if it's weakly localised, above all in a gap, or if it lies mostly on a displaced neighbour. Under 1,000 cm⁻¹ HSE06's values, which come from its forces, are now and then rough. ", "definitions": "A local mode here lies outside the perfect crystal's phonon bands (over 1% above their top, or in a gap and 2.5% clear of them), and has at least 30% of its kinetic energy on the light atoms and their neighbours. The defect's other atoms may have modes of their own, which are given apart, and only where they were calculated and lie over 2% above the bands. The point group is that of the atoms within about 3 Å of the defect, to 0.05 Å. Modes that it makes degenerate are given as one, at their mean, since the cell's shape and its k-points can split them, and can lower the point group too. Wavenumbers are harmonic unless they're called anharmonic, and are for each element's commonest isotope. Whether a mode shows in infrared absorption or Raman scattering isn't calculated. A light atom's force constants and own wavenumbers are with every other atom held, along its three principal axes, and aren't lines of a spectrum. Its quartiles are those of the wavenumbers among which its kinetic energy along that axis is shared once all atoms move. Inside the host's bands these are rough, since they rest mostly on the perfect crystal's force constants, and are no sharp lines. A small v is a vacancy.", "notes": ["PBEsol has no value for a mode that may mix strongly with others in that method, or that it found unstable."], "structure_in_r²SCAN": {"shape": "One H lies between the sites, with 1 B at 1.34 Å and 1 Si at 1.61 Å. One B lies 0.33 Å from a 4-fold site of Si, with 1 H at 1.34 Å and 3 Si at 2.07 Å. Those two atoms are 1.34 Å apart.", "point_group": "C3v", "atoms_Å": {"H#1": "0.000 0.000 0.000", "B#2": "-0.762 -0.766 -0.796", "Si#3": "0.942 0.939 0.905", "Si#4": "0.629 -1.850 -1.879", "Si#5": "-1.847 0.625 -1.879", "Si#6": "-1.848 -1.851 0.594"}, "largest_force_left_eV/Å": 0.007}, "electrons_in_r²SCAN": {"net_spin_μB": 0, "least_gap_within_one_spin_at_the_k_point_eV": 1.01, "energies_of_other_net_spins_above_it_unrelaxed_with_64_sites_and_one_k_point_eV": {"2 μB": 1.15}}, "top_of_the_host's_phonon_bands_in_r²SCAN": "519 cm⁻¹, from the force constants of a perfect cell of 216 sites.", "local_modes": [{"r²SCAN_wavenumber_cm⁻¹": 1996, "degeneracy": 1, "lies": "284% above the host's phonon bands", "motion": "H#1 moves to and fro between B#2 and Si#3, lengthening one distance as it shortens the other: an asymmetric stretch.", "shares_of_its_kinetic_energy": {"H#1": 0.98}, "moves_for_a_longest_of_1": {"H#1": "0.57 0.57 0.59"}, "changes_of_bonds_with_those_moves": {"H#1–B#2": 1.03, "H#1–Si#3": -1.01}, "direction_of_H#1's_move": "1° from a ⟨111⟩ direction", "isotopes_in_r²SCAN": [{"change": "D in place of H at H#1", "wavenumber_cm⁻¹": 1425, "shift_cm⁻¹": -571.3, "ratio_of_H's_to_D's": 1.401}], "anharmonic_in_r²SCAN": {"fundamental_cm⁻¹": "not given, as the stretch pulls on the neighbours too hard for one coordinate to describe it, which makes its harmonic value rough too", "change_in_B#2–H#1_in_Å_and_energy_in_eV": ["-0.337 1.171", "-0.169 0.228", "0.000 0.000", "0.169 0.206", "0.337 0.973"]}, "by_method_with_64_sites_and_one_k_point_cm⁻¹": {"r²SCAN": 1983, "HSE06": 2029, "PBEsol": 1975, "RPBE": 1985}, "methods'_range_as_%_of_their_mean": 2.7}, {"r²SCAN_wavenumber_cm⁻¹": 652, "degeneracy": 2, "split_in_this_cell_into_cm⁻¹": [655, 649], "lies": "26% above the host's phonon bands", "shares_of_its_kinetic_energy": {"B#2": 0.79, "Si#5": 0.07, "Si#4": 0.07, "Si#6": 0.07}, "isotopes_in_r²SCAN": [{"change": "¹⁰B in place of ¹¹B at B#2", "wavenumber_cm⁻¹": 677, "shift_cm⁻¹": 25.2}], "by_method_with_64_sites_and_one_k_point_cm⁻¹": {"r²SCAN": 661, "HSE06": 673, "PBEsol": 663, "RPBE": 664}, "methods'_range_as_%_of_their_mean": 1.9}, {"r²SCAN_wavenumber_cm⁻¹": 547, "degeneracy": 1, "lies": "5% above the host's phonon bands", "shares_of_its_kinetic_energy": {"B#2": 0.67, "Si#3": 0.08, "Si#6": 0.06, "Si#5": 0.04, "Si#4": 0.04, "H#1": 0.02}, "moves_for_a_longest_of_1": {"H#1": "-0.39 -0.33 0.24", "B#2": "-0.59 -0.59 -0.56", "Si#3": "0.14 0.13 0.11", "Si#4": "0.00 0.11 0.11", "Si#5": "0.11 0.00 0.11", "Si#6": "0.13 0.13 0.00"}, "changes_of_bonds_with_those_moves": {"H#1–B#2": 0.74, "H#1–Si#3": 0.5, "B#2–Si#4": -0.32, "B#2–Si#5": -0.32, "B#2–Si#6": -0.38}, "direction_of_B#2's_move": "1° from a ⟨111⟩ direction", "isotopes_in_r²SCAN": [{"change": "¹⁰B in place of ¹¹B at B#2", "wavenumber_cm⁻¹": 565, "shift_cm⁻¹": 18.6}], "by_method_with_64_sites_and_one_k_point_cm⁻¹": {"r²SCAN": 576, "HSE06": 583, "RPBE": 584}, "methods'_range_as_%_of_their_mean": 1.5}], "light_atoms_in_r²SCAN": [{"atom": "H#1", "neighbours_Å": {"B#2": 1.342, "Si#3": 1.609}, "angle_between_them_°": 178, "principal_axes": [{"axis": "-0.57 -0.57 -0.59", "force_constant_eV/Å²": 14.5, "own_wavenumber_cm⁻¹": 1979, "quartiles_cm⁻¹": [2000, 2000, 2000]}, {"axis": "-0.81 0.32 0.48", "force_constant_eV/Å²": 0.54, "own_wavenumber_cm⁻¹": 383, "quartiles_cm⁻¹": [360, 400, 400]}, {"axis": "0.09 -0.75 0.65", "force_constant_eV/Å²": 0.53, "own_wavenumber_cm⁻¹": 380, "quartiles_cm⁻¹": [360, 400, 400]}], "harmonic_zero_point_energy_saved_by_D_meV": 49}, {"atom": "B#2", "neighbours_Å": {"H#1": 1.342, "Si#4": 2.07, "Si#5": 2.07, "Si#6": 2.071}, "principal_axes": [{"axis": "0.71 -0.70 -0.03", "force_constant_eV/Å²": 14.4, "own_wavenumber_cm⁻¹": 597, "quartiles_cm⁻¹": [650, 650, 650]}, {"axis": "0.34 0.38 -0.86", "force_constant_eV/Å²": 14.2, "own_wavenumber_cm⁻¹": 592, "quartiles_cm⁻¹": [650, 650, 650]}, {"axis": "-0.61 -0.61 -0.51", "force_constant_eV/Å²": 11.6, "own_wavenumber_cm⁻¹": 535, "quartiles_cm⁻¹": [460, 550, 550]}]}], "bonds_by_method_with_64_sites_and_one_k_point_Å": {"H#1–B#2": {"r²SCAN": 1.338, "HSE06": 1.331, "PBEsol": 1.323, "RPBE": 1.326}}, "host_crystal": {"primitive_cell_Å": ["0.0000 2.7221 -2.7221", "-2.7221 -2.7221 0.0000", "0.0000 2.7221 2.7221"], "supercell_matrices": {"216 sites": [[-3, -6, -3], [-3, 0, 3], [-3, 0, -3]], "64 sites": [[-2, -4, -2], [-2, 0, 2], [-2, 0, -2]]}}, "run_times": ["r²SCAN relaxation, force constants and local modes, in VASP, in the main cell (217 atoms): 9,997 s on 32 vCPUs (AMD EPYC).", "r²SCAN relaxation and displacements, in VASP, in the small cell (65 atoms): 292 s on 16 vCPUs (AMD EPYC).", "HSE06 relaxation and displacements, in VASP, in the small cell (65 atoms): 556 s on 16 vCPUs (AMD EPYC).", "PBEsol relaxation and displacements, in VASP, in the small cell (65 atoms): 115 s on 16 vCPUs (AMD EPYC).", "RPBE relaxation and displacements, in VASP, in the small cell (65 atoms): 120 s on 16 vCPUs (AMD EPYC).", "r²SCAN single point at another spin, in VASP, in the small cell (65 atoms): 52 s on 16 vCPUs (AMD EPYC)."]}